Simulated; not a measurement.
{"series": "Adsorption of aromatic rings on Ru(0001), with a full layer of H in fcc hollows", "what_changes": "the ring", "about": "These values are gathered from the members' own records, and the series may have further members that aren't given here. A pair of members is compared in the methods that have both. The methods disagree on it if two put it in opposite orders, each by more than any stated margin, and it's otherwise too close to tell if one is within that margin. Signs are counted likewise. A percentage is null where the mean size is within the margin. Agreement between methods doesn't show that they're right.", "quantities": [{"quantity": "adsorption energy, in eV", "methods_and_checks": ["Plane-wave PAW DFT, with one adsorbate in a periodic slab's cell. A learned potential proposed the poses, r²SCAN+rVV10 relaxed the best, and the other functionals took its lowest structure, which they relaxed again on metals and left as it was elsewhere, so another form may be lower in them. Each value is for the lowest structure found in which the adsorbate stays whole, counted from the clean slab and the free adsorbate, and is negative for binding. A member that reacted in every start, or in effect in its lowest structure, is missing. Reactions weren't searched for and no barrier was calculated, so a member with no remark on a lower product may be only metastable too. Members can also differ in their cell, as each one's coverage shows, and unlike surfaces in their slab's thickness and in how fully they're ended."], "members": [{"member": "C6H6", "note": "1.0 per nm²; no bond to the surface; its class is unchecked against measurements", "r²SCAN+rVV10": -0.57, "rev-vdW-DF2": -0.47, "vdW-DF2": -0.43}, {"member": "pyridine", "note": "1.0 per nm²; no bond to the surface; its class is unchecked against measurements", "r²SCAN+rVV10": -0.54, "rev-vdW-DF2": -0.44, "vdW-DF2": -0.42}, {"member": "thiophene", "note": "1.0 per nm²; no bond to the surface; its class is unchecked against measurements", "r²SCAN+rVV10": -0.54, "rev-vdW-DF2": -0.45, "vdW-DF2": -0.41}, {"member": "imidazole", "note": "1.0 per nm²; no bond to the surface; its class is unchecked against measurements", "r²SCAN+rVV10": -0.53, "rev-vdW-DF2": -0.43, "vdW-DF2": -0.4}, {"member": "triazole", "note": "1.0 per nm²; N bonded to the surface's Ru at 2.36 Å; its class is unchecked against measurements", "r²SCAN+rVV10": -0.46, "rev-vdW-DF2": -0.36, "vdW-DF2": -0.35}, {"member": "benzotriazole", "note": "1.0 per nm²; no bond to the surface; its class is unchecked against measurements", "r²SCAN+rVV10": -0.79, "rev-vdW-DF2": -0.65, "vdW-DF2": -0.6}], "agreement": {"margin": 0.05, "all methods": {"on_each_member's_sign": {"agree": 6, "disagree": 0}, "on_each_pair's_order": {"agree": 8, "disagree": 0, "too_close_to_tell": 7}}, "rev-vdW-DF2 against r²SCAN+rVV10": {"on_each_member's_sign": {"agree": 6, "disagree": 0}, "on_each_pair's_order": {"agree": 9, "disagree": 0, "too_close_to_tell": 6}, "mean_difference": 0.105, "mean_absolute_difference_as_percent_of_the_mean_size": 18.4, "mean_absolute_difference_in_changes_between_members_as_percent_of_their_mean_size": 14.1}, "vdW-DF2 against r²SCAN+rVV10": {"on_each_member's_sign": {"agree": 6, "disagree": 0}, "on_each_pair's_order": {"agree": 8, "disagree": 0, "too_close_to_tell": 7}, "mean_difference": 0.137, "mean_absolute_difference_as_percent_of_the_mean_size": 23.9, "mean_absolute_difference_in_changes_between_members_as_percent_of_their_mean_size": 26.0}}}]}